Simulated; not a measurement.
{"material": "R-3m Al₄C₃(0001) on P-3m1 SrMg₂Bi₂(0001)", "family": "junctions of semiconductors and insulators", "design": {"substrate": "SrMg2Bi2", "film": "Al4C3", "fit": 1}, "method": "One abrupt interface between two stoichiometric slabs in vacuum, at 0 K, with the film strained to the substrate. Indices are on the axes of each space group's standard setting. Each crystal was relaxed beforehand in r²SCAN+rVV10 in VASP. The learned potential PET-MAD ranked its faces and endings, and with D3 chose the arrangement, and but for magnetic metals and some other magnets set the film's thinning and inner displacements and each slab's far face, which DFT holds as they are. r²SCAN+rVV10 in our DFT code (PAW, 480 eV, dipole correction) relaxed up to 6 Å on each side of the interface, and the same atoms of each slab alone, for up to three pairs of endings. The values are those of the pair with the highest work of separation less the cost of its two cuts, which is the potential's less what the bare slabs gain in DFT. Band edges are those of the unstrained bulk crystals in HSE06, plus any spin–orbit shift, lined up by the atoms' potentials in each slab's middle, and followed to the interface along any field there. The spin–orbit shifts of SrMg₂Bi₂ are HSE06's own, on that build. They're how far the whole zone's edges move, against the mean potential, when the coupling is turned on.", "check_against_measurements": {"summary": "The valence offsets were compared with published measurements on 103 pairs, whatever face was measured, and the conduction offsets on 40, many of them derived from measured gaps. They were 0.91 and 0.93 eV off (root mean square). Half of the valence offsets were within 0.38 eV, but 19 missed by over 1 eV, and the worst by 3.9 eV. Sorted afterwards, those with a face that is said to be made neutral by a partly filled plane, or with a warning of a field, did no better than predicting no change, and those with a gap of over 6 eV were about 1.2 eV off. The work and the dipole are unchecked. About a fifth of the library was added after this comparison: most of its magnets, ordered alloys and semimetals, every crystal of over 24 atoms, and those with Pr, Nd or a noble gas.", "properties": {"valence offset": {"bar": "missed, with a mean error in a change of 0.92 eV, against a bar of 0.35 and 1.76 for predicting no change", "least_change_taken_as_resolved": "0.95 eV"}, "conduction offset": {"bar": "missed, with a mean error in a change of 0.70 eV, against a bar of 0.35 and 1.42 for predicting no change", "least_change_taken_as_resolved": "0.95 eV"}}}, "known_limit": "Our DFT code often warns that a k-mesh, which is shifted off Γ, lacks the crystal's symmetry. For 107 bulk crystals with that warning, the HSE06 gaps were within 0.1 eV of VASP's. Its effect on the slabs is untested.", "warnings": ["Nothing tests how far the two crystals would react in time, or whether this interface could be grown. Other faces, endings or oxygen contents can give very different values."], "caution": "Some of these results are doubtful; see the notes after them.", "substrate": {"formula": "SrMg2Bi2", "space_group": "P-3m1", "lattice_lengths_A": [4.796, 4.796, 7.939], "face": "(0001)", "cells_in_the_ending": 1, "outer_planes_before_relaxing": "Mg, Bi at 1.0 Å, Sr at 3.0 Å", "on_the_relaxed_bare_face": "each element's outermost atom lies at a depth of 0.0 Å for Mg, 0.6 Å for Bi and 2.7 Å for Sr", "hse06_gap_eV": 0.48, "r2scan_rvv10_gap_without_spin_orbit_coupling_eV": 1.14, "spin_orbit_coupling_included": true, "bare_ionisation_energy_eV": 3.39, "bare_electron_affinity_eV": 2.91}, "film": {"formula": "Al4C3", "space_group": "R-3m", "lattice_lengths_A": [3.33, 3.33, 24.898], "face": "(0001)", "cells_in_the_ending": 1, "outer_planes_before_relaxing": "Al, C at 0.3 Å, Al at 2.2 Å", "on_the_relaxed_bare_face": "each element's outermost atom lies at a depth of 0.0 Å for Al and 0.3 Å for C", "note": "The lattice lengths are the unstrained crystal's, and the bare levels the strained film's.", "hse06_gap_eV": 2.14, "r2scan_rvv10_gap_without_spin_orbit_coupling_eV": 1.67, "spin_orbit_coupling_included": false, "bare_ionisation_energy_eV": 3.9, "bare_electron_affinity_eV": 1.76}, "fit": "9 cells of Al₄C₃(0001) on 4 of SrMg₂Bi₂(0001), with [2-1-10] along [11-20], in 79.7 Å² and 249 atoms; the film is strained by −4.0% and −4.0% in the plane and +0.8% along its normal", "values": {"valence_offset_eV": -1.16, "conduction_offset_eV": 0.5, "work_of_separation_J_per_m2": 0.67, "shortest_distance_across_A": 2.42, "interface_dipole_eV": -0.65, "alignment": "straddling (type I), with the lower conduction edge in SrMg₂Bi₂ and the higher valence edge in SrMg₂Bi₂"}, "standard_errors": {}, "definitions": {"valence_offset_eV": "The film's valence edge less the substrate's.", "conduction_offset_eV": "The film's conduction edge less the substrate's.", "work_of_separation_J_per_m2": "The energy to part the interface into two relaxed slabs, with the film still strained.", "shortest_distance_across_A": "The shortest distance between an atom of the substrate and one of the film.", "interface_dipole_eV": "How far joining raises the film's levels against the substrate's, from where a common vacuum level puts them."}, "search": ["the learned potential PET-MAD, with D3's dispersion, relaxed 32 placings, and has a work of separation of 0.69 J/m² for this one", "SrMg₂Bi₂ ends, before relaxing and in one cell of its face, in Mg, Bi at 1.0 Å, Sr at 3.0 Å", "Al₄C₃ ends, before relaxing and in one cell of its face, in Al, C at 0.3 Å, Al at 2.2 Å"], "other_endings": [], "bonding": "shortest distance across 2.42 Å (C–Mg, the film's atom first); contacts within 1.17 times their covalent radii and 0.7 Å of both atoms' shortest: C–Mg 3.8 per nm² at 2.42 Å, Al–Mg 12.6 per nm² at 2.73–3.06 Å", "structure": {"cell_A": [[9.592, 0.0, 0.0], [-4.796, 8.307, 0.0], [0.0, 0.0, 60.48]], "symbols": "Mg Bi Sr Bi Mg Mg Bi Sr Bi Mg Mg Bi Sr Bi Mg Mg Bi Sr Bi Mg Mg Bi Sr Bi Mg Mg Bi Sr Bi Mg Mg Bi Sr Bi Mg Mg Bi Sr Bi Mg Mg Bi Sr Bi Mg Mg Bi Sr Bi Mg Mg Bi Sr Bi Mg Mg Bi Sr Bi Mg Al C Al C Al C Al Al C Al C Al C Al Al C Al C Al C Al Al C Al C Al C Al Al C Al C Al C Al Al C Al C Al C Al Al C Al C Al C Al Al C Al C Al C Al Al C Al C Al C Al Al C Al C Al C Al Al C Al C Al C Al Al C Al C Al C Al Al C Al C Al C Al Al C Al C Al C Al Al C Al C Al C Al Al C Al C Al C Al Al C Al C Al C Al Al C Al C Al C Al Al C Al C Al C Al Al C Al C Al C Al Al C Al C Al C Al Al C Al C Al C Al Al C Al C Al C Al Al C Al C Al C Al Al C Al C Al C Al Al C Al C Al C Al Al C Al C Al C Al", "substrate_atoms": 60, "positions_from_the_learned_potential_A": [[2.4, 1.39, 6.74], [-0.0, 2.77, 7.31], [0.0, 0.0, 9.44], [2.4, 1.38, 11.47], [-0.0, 2.77, 12.43], [2.4, 1.38, 14.42], [-0.0, 2.77, 15.38], [0.0, 0.0, 17.39], [2.4, 1.38, 19.4], [-0.0, 2.77, 20.37], [2.4, 1.38, 22.36], [-0.0, 2.77, 23.32], [0.0, 0.0, 25.27], [2.45, 1.42, 27.25], [0.0, 2.48, 28.21], [-0.0, 5.54, 6.74], [-2.4, 6.92, 7.31], [-2.39, 4.16, 9.44], [-0.0, 5.54, 11.47], [-2.4, 6.92, 12.43], [-0.0, 5.54, 14.42], [-2.4, 6.92, 15.38], [7.19, 4.15, 17.39], [-0.0, 5.54, 19.4], [-2.4, 6.92, 20.37], [-0.0, 5.54, 22.36], [-2.4, 6.92, 23.32], [-2.33, 4.2, 25.39], [-0.0, 5.54, 27.76], [-2.66, 7.08, 28.21], [7.19, 1.39, 6.74], [4.8, 2.77, 7.31], [4.8, 0.0, 9.44], [7.19, 1.38, 11.47], [4.8, 2.77, 12.43], [7.19, 1.38, 14.42], [4.8, 2.77, 15.38], [4.8, -0.0, 17.39], [7.19, 1.38, 19.4], [4.8, 2.77, 20.37], [7.19, 1.38, 22.36], [4.8, 2.77, 23.32], [0.0, 8.23, 25.39], [7.15, 1.42, 27.24], [4.8, 2.78, 28.5], [4.79, 5.54, 6.74], [2.4, 6.92, 7.31], [2.4, 4.16, 9.44], [4.8, 5.54, 11.47], [2.4, 6.92, 12.43], [4.8, 5.54, 14.42], [2.4, 6.92, 15.38], [2.4, 4.15, 17.39], [4.8, 5.54, 19.4], [2.4, 6.92, 20.37], [4.8, 5.54, 22.36], [2.4, 6.92, 23.32], [2.33, 4.19, 25.39], [4.79, 5.49, 27.25], [2.66, 7.09, 28.22], [4.81, 4.63, 53.74], [3.21, 3.71, 53.44], [3.21, 3.71, 51.51], [4.81, 4.63, 50.49], [4.81, 2.79, 49.5], [4.8, 2.79, 47.59], [4.8, 4.63, 47.23], [4.8, 2.79, 45.41], [4.8, 4.63, 45.05], [4.8, 4.63, 43.14], [4.8, 2.79, 42.14], [6.4, 3.71, 41.14], [6.4, 3.71, 39.23], [4.8, 2.79, 38.87], [4.8, 0.94, 37.04], [4.8, 2.79, 36.69], [4.8, 2.78, 34.8], [3.21, 3.7, 33.82], [4.8, 4.63, 32.8], [4.8, 4.61, 30.86], [4.8, 6.39, 30.26], [-3.19, 7.4, 53.74], [4.81, 6.48, 53.44], [4.81, 6.48, 51.51], [-3.19, 7.4, 50.49], [-3.19, 5.55, 49.5], [-3.19, 5.56, 47.59], [-3.19, 7.4, 47.23], [-3.19, 5.56, 45.41], [-3.19, 7.4, 45.05], [-3.19, 7.4, 43.14], [-3.19, 5.56, 42.14], [-1.59, 6.48, 41.14], [-1.59, 6.48, 39.23], [-3.19, 5.56, 38.87], [6.4, 3.71, 37.04], [-3.19, 5.56, 36.69], [-3.21, 5.58, 34.78], [4.8, 6.5, 33.69], [-3.18, 7.39, 32.63], [-3.15, 7.37, 30.56], [1.67, 0.97, 30.25], [3.21, 1.86, 53.74], [1.61, 0.94, 53.44], [1.61, 0.94, 51.51], [3.21, 1.86, 50.49], [3.21, 0.02, 49.5], [3.2, 0.02, 47.59], [3.2, 1.87, 47.23], [3.2, 0.02, 45.41], [3.2, 1.87, 45.05], [3.2, 1.87, 43.14], [3.2, 0.02, 42.14], [4.8, 0.94, 41.14], [4.8, 0.94, 39.23], [3.2, 0.02, 38.87], [-1.59, 6.48, 37.04], [3.2, 0.02, 36.69], [3.17, 0.01, 34.78], [1.58, 0.93, 33.69], [3.2, 1.86, 32.8], [3.22, 1.87, 30.86], [3.16, 3.73, 30.72], [-1.59, 4.63, 53.74], [6.4, 3.71, 53.44], [6.41, 3.71, 51.51], [-1.59, 4.63, 50.49], [-1.59, 2.79, 49.5], [-1.59, 2.79, 47.59], [-1.59, 4.63, 47.23], [-1.59, 2.79, 45.41], [-1.59, 4.63, 45.05], [-1.59, 4.63, 43.14], [-1.59, 2.79, 42.14], [0.01, 3.71, 41.14], [0.01, 3.71, 39.23], [-1.59, 2.79, 38.87], [8.0, 0.94, 37.04], [-1.59, 2.79, 36.69], [-1.57, 2.75, 34.78], [6.39, 3.7, 33.82], [-1.58, 4.63, 32.91], [-1.59, 4.63, 31.04], [-1.49, 6.41, 30.58], [0.01, 7.4, 53.74], [-1.59, 6.48, 53.44], [-1.59, 6.48, 51.51], [0.01, 7.4, 50.49], [0.01, 5.55, 49.5], [0.01, 5.56, 47.59], [0.01, 7.4, 47.23], [0.01, 5.56, 45.41], [0.01, 7.4, 45.05], [0.01, 7.4, 43.14], [0.01, 5.56, 42.14], [1.6, 6.48, 41.14], [1.6, 6.48, 39.23], [0.01, 5.56, 38.87], [0.01, 3.71, 37.04], [0.01, 5.56, 36.69], [0.01, 5.55, 34.81], [-1.62, 6.49, 33.83], [0.01, 7.39, 32.91], [0.0, 7.39, 31.04], [4.8, 0.89, 30.72], [6.4, 1.86, 53.74], [4.81, 0.94, 53.44], [4.81, 0.94, 51.51], [6.4, 1.86, 50.49], [6.4, 0.02, 49.5], [6.4, 0.02, 47.59], [6.4, 1.87, 47.23], [6.4, 0.02, 45.41], [6.4, 1.87, 45.05], [6.4, 1.87, 43.14], [6.4, 0.02, 42.14], [8.0, 0.94, 41.14], [8.0, 0.94, 39.23], [6.4, 0.02, 38.87], [1.6, 6.48, 37.04], [6.4, 0.02, 36.69], [6.44, 0.01, 34.78], [4.8, 0.94, 33.82], [6.4, 1.86, 32.8], [6.38, 1.87, 30.86], [6.44, 3.73, 30.72], [1.61, 4.63, 53.74], [0.01, 3.71, 53.44], [0.01, 3.71, 51.51], [1.61, 4.63, 50.49], [1.61, 2.79, 49.5], [1.6, 2.79, 47.59], [1.6, 4.63, 47.23], [1.6, 2.79, 45.41], [1.6, 4.63, 45.05], [1.6, 4.63, 43.14], [1.6, 2.79, 42.14], [3.2, 3.71, 41.14], [3.2, 3.71, 39.23], [1.6, 2.79, 38.87], [1.6, 0.94, 37.04], [1.6, 2.79, 36.69], [1.59, 2.75, 34.78], [0.01, 3.68, 33.83], [1.6, 4.63, 32.91], [1.6, 4.63, 31.04], [1.51, 6.42, 30.59], [3.21, 7.4, 53.74], [1.61, 6.48, 53.44], [1.61, 6.48, 51.51], [3.21, 7.4, 50.49], [3.21, 5.55, 49.5], [3.2, 5.56, 47.59], [3.2, 7.4, 47.23], [3.2, 5.56, 45.41], [3.2, 7.4, 45.05], [3.2, 7.4, 43.14], [3.2, 5.56, 42.14], [4.8, 6.48, 41.14], [4.8, 6.48, 39.23], [3.2, 5.56, 38.87], [3.2, 3.71, 37.04], [3.2, 5.56, 36.69], [3.22, 5.58, 34.78], [1.63, 6.49, 33.83], [3.2, 7.39, 32.63], [3.17, 7.37, 30.56], [7.93, 0.97, 30.26], [0.01, 1.86, 53.74], [8.0, 0.94, 53.44], [8.0, 0.94, 51.51], [0.01, 1.86, 50.49], [0.01, 0.02, 49.5], [0.01, 0.02, 47.59], [0.01, 1.87, 47.23], [0.01, 0.02, 45.41], [0.01, 1.87, 45.05], [0.01, 1.87, 43.14], [0.01, 0.02, 42.14], [1.6, 0.94, 41.14], [1.6, 0.94, 39.23], [0.01, 0.02, 38.87], [4.8, 6.48, 37.04], [0.01, 0.02, 36.69], [0.01, 0.01, 34.73], [8.02, 0.93, 33.69], [0.01, 1.87, 32.63], [0.0, 1.9, 30.56], [0.01, 3.82, 30.59]], "relaxed_positions_A": [[2.4, 1.39, 6.74], [-0.0, 2.77, 7.31], [0.0, 0.0, 9.44], [2.4, 1.38, 11.47], [0.0, 2.77, 12.43], [2.4, 1.38, 14.42], [0.0, 2.77, 15.38], [0.0, 0.0, 17.39], [2.4, 1.38, 19.4], [0.0, 2.77, 20.37], [2.4, 1.38, 22.36], [0.0, 2.77, 23.32], [0.0, -0.0, 25.23], [2.42, 1.4, 27.24], [0.0, 2.5, 28.25], [-0.0, 5.54, 6.74], [-2.4, 6.92, 7.31], [-2.39, 4.16, 9.44], [0.0, 5.54, 11.47], [-2.4, 6.92, 12.43], [0.0, 5.54, 14.42], [-2.4, 6.92, 15.38], [7.19, 4.15, 17.39], [0.0, 5.54, 19.4], [-2.4, 6.92, 20.37], [0.0, 5.54, 22.36], [-2.4, 6.92, 23.32], [-2.33, 4.2, 25.34], [0.0, 5.54, 27.72], [-2.64, 7.07, 28.25], [7.19, 1.39, 6.74], [4.8, 2.77, 7.31], [4.8, 0.0, 9.44], [7.19, 1.38, 11.47], [4.8, 2.77, 12.43], [7.19, 1.38, 14.42], [4.8, 2.77, 15.38], [4.8, 0.0, 17.39], [7.19, 1.38, 19.4], [4.8, 2.77, 20.37], [7.19, 1.38, 22.36], [4.8, 2.77, 23.32], [0.0, 8.23, 25.34], [7.18, 1.4, 27.23], [4.8, 2.76, 28.28], [4.79, 5.54, 6.74], [2.4, 6.92, 7.31], [2.4, 4.16, 9.44], [4.8, 5.54, 11.47], [2.4, 6.92, 12.43], [4.8, 5.54, 14.42], [2.4, 6.92, 15.38], [2.4, 4.15, 17.39], [4.8, 5.54, 19.4], [2.4, 6.92, 20.37], [4.8, 5.54, 22.36], [2.4, 6.92, 23.32], [2.33, 4.19, 25.34], [4.8, 5.51, 27.25], [2.64, 7.07, 28.25], [4.8, 4.62, 53.8], [3.21, 3.7, 53.5], [3.21, 3.7, 51.57], [4.8, 4.62, 50.54], [4.81, 2.78, 49.56], [4.8, 2.78, 47.65], [4.8, 4.63, 47.29], [4.8, 2.78, 45.46], [4.8, 4.63, 45.11], [4.8, 4.63, 43.2], [4.8, 2.78, 42.2], [6.4, 3.7, 41.19], [6.4, 3.7, 39.29], [4.8, 2.78, 38.93], [4.8, 0.94, 37.1], [4.8, 2.78, 36.74], [4.8, 2.78, 34.85], [3.21, 3.7, 33.88], [4.8, 4.63, 32.85], [4.8, 4.62, 30.93], [4.8, 6.39, 30.29], [-3.19, 7.39, 53.8], [4.8, 6.47, 53.5], [4.81, 6.47, 51.57], [-3.19, 7.39, 50.54], [-3.19, 5.55, 49.56], [-3.19, 5.55, 47.65], [-3.19, 7.4, 47.29], [-3.19, 5.55, 45.46], [-3.19, 7.4, 45.11], [-3.19, 7.4, 43.2], [-3.19, 5.55, 42.2], [-1.59, 6.47, 41.19], [-1.59, 6.47, 39.29], [-3.19, 5.55, 38.93], [6.4, 3.7, 37.1], [-3.19, 5.55, 36.74], [-3.2, 5.58, 34.83], [4.8, 6.5, 33.74], [-3.19, 7.39, 32.67], [-3.16, 7.38, 30.59], [1.67, 0.98, 30.28], [3.21, 1.85, 53.8], [1.61, 0.93, 53.5], [1.61, 0.94, 51.57], [3.21, 1.86, 50.54], [3.21, 0.01, 49.56], [3.2, 0.01, 47.65], [3.2, 1.86, 47.29], [3.2, 0.01, 45.46], [3.2, 1.86, 45.11], [3.2, 1.86, 43.2], [3.2, 0.01, 42.2], [4.8, 0.94, 41.19], [4.8, 0.94, 39.29], [3.2, 0.01, 38.93], [-1.59, 6.47, 37.1], [3.2, 0.01, 36.74], [3.17, 0.01, 34.83], [1.58, 0.92, 33.74], [3.2, 1.86, 32.84], [3.21, 1.87, 30.92], [3.18, 3.72, 30.71], [-1.59, 4.62, 53.8], [6.4, 3.7, 53.5], [6.4, 3.7, 51.57], [-1.59, 4.62, 50.54], [-1.59, 2.78, 49.56], [-1.59, 2.78, 47.65], [-1.59, 4.63, 47.29], [-1.59, 2.78, 45.46], [-1.59, 4.63, 45.11], [-1.59, 4.63, 43.2], [-1.59, 2.78, 42.2], [0.01, 3.7, 41.19], [0.0, 3.7, 39.29], [-1.59, 2.78, 38.93], [8.0, 0.94, 37.1], [-1.59, 2.78, 36.74], [-1.58, 2.76, 34.83], [6.39, 3.7, 33.88], [-1.6, 4.62, 32.93], [-1.61, 4.62, 31.07], [-1.49, 6.41, 30.63], [0.01, 7.39, 53.8], [-1.59, 6.47, 53.5], [-1.59, 6.47, 51.57], [0.01, 7.39, 50.54], [0.01, 5.55, 49.56], [0.0, 5.55, 47.65], [0.0, 7.4, 47.29], [0.0, 5.55, 45.46], [0.0, 7.4, 45.11], [0.01, 7.4, 43.2], [0.01, 5.55, 42.2], [1.6, 6.47, 41.19], [1.6, 6.47, 39.29], [0.0, 5.55, 38.93], [0.0, 3.7, 37.1], [0.0, 5.55, 36.74], [0.0, 5.55, 34.85], [-1.62, 6.49, 33.86], [0.0, 7.4, 32.93], [0.0, 7.41, 31.07], [4.8, 0.91, 30.71], [6.4, 1.85, 53.8], [4.8, 0.93, 53.5], [4.81, 0.94, 51.57], [6.4, 1.86, 50.54], [6.4, 0.01, 49.56], [6.4, 0.01, 47.65], [6.4, 1.86, 47.29], [6.4, 0.01, 45.46], [6.4, 1.86, 45.11], [6.4, 1.86, 43.2], [6.4, 0.01, 42.2], [8.0, 0.94, 41.19], [8.0, 0.94, 39.29], [6.4, 0.01, 38.93], [1.6, 6.47, 37.1], [6.4, 0.01, 36.74], [6.43, 0.01, 34.83], [4.8, 0.94, 33.87], [6.4, 1.86, 32.84], [6.39, 1.87, 30.92], [6.42, 3.72, 30.71], [1.61, 4.62, 53.8], [0.01, 3.7, 53.5], [0.01, 3.7, 51.57], [1.61, 4.62, 50.54], [1.61, 2.78, 49.56], [1.6, 2.78, 47.65], [1.6, 4.63, 47.29], [1.6, 2.78, 45.46], [1.6, 4.63, 45.11], [1.6, 4.63, 43.2], [1.6, 2.78, 42.2], [3.2, 3.7, 41.19], [3.2, 3.7, 39.29], [1.6, 2.78, 38.93], [1.6, 0.94, 37.1], [1.6, 2.78, 36.74], [1.58, 2.76, 34.83], [0.0, 3.68, 33.86], [1.61, 4.62, 32.93], [1.61, 4.62, 31.07], [1.5, 6.41, 30.63], [3.21, 7.39, 53.8], [1.61, 6.47, 53.5], [1.61, 6.47, 51.57], [3.21, 7.39, 50.54], [3.21, 5.55, 49.56], [3.2, 5.55, 47.65], [3.2, 7.4, 47.29], [3.2, 5.55, 45.46], [3.2, 7.4, 45.11], [3.2, 7.4, 43.2], [3.2, 5.55, 42.2], [4.8, 6.47, 41.19], [4.8, 6.47, 39.29], [3.2, 5.55, 38.93], [3.2, 3.7, 37.1], [3.2, 5.55, 36.74], [3.21, 5.58, 34.83], [1.62, 6.49, 33.86], [3.2, 7.39, 32.67], [3.16, 7.38, 30.59], [7.92, 0.98, 30.28], [0.01, 1.85, 53.8], [8.0, 0.93, 53.5], [8.0, 0.94, 51.57], [0.01, 1.86, 50.54], [0.01, 0.01, 49.56], [0.0, 0.01, 47.65], [0.0, 1.86, 47.29], [0.0, 0.01, 45.46], [0.0, 1.86, 45.11], [0.01, 1.86, 43.2], [0.01, 0.01, 42.2], [1.6, 0.94, 41.19], [1.6, 0.94, 39.29], [0.0, 0.01, 38.93], [4.8, 6.47, 37.1], [0.0, 0.01, 36.74], [0.0, 0.01, 34.78], [8.02, 0.92, 33.74], [0.0, 1.87, 32.67], [0.0, 1.9, 30.59], [0.0, 3.82, 30.63]], "largest_force_eV_per_A": 0.052}, "notes_on_the_results": {"warnings": ["The comparison with measurements had no search of the whole zone, and took every spin–orbit shift from r²SCAN, so it doesn't test how the edges of SrMg₂Bi₂ are found here."]}, "run_times": ["structure search with the learned potential PET-MAD and D3 (249 atoms): 687 s on 16 vCPUs (AMD EPYC).", "r²SCAN+rVV10 potentials and edges of a bulk crystal in our DFT code, 2 runs (5 to 7 atoms): 5 s each on 16 vCPUs (AMD EPYC).", "HSE06 band edges of a bulk crystal in our DFT code, 2 runs (5 to 7 atoms): 10 to 17 s each on 16 vCPUs (AMD EPYC).", "r²SCAN+rVV10 relaxation of a slab in our DFT code, 3 runs (60 to 249 atoms): 69 to 496 s each on 16 vCPUs (AMD EPYC, Intel Xeon).", "r²SCAN+rVV10 single point of a slab in our DFT code (249 atoms): 291 s on 60 vCPUs (Intel Xeon).", "r²SCAN+rVV10 single point of a slab in our DFT code, 2 runs (60 to 189 atoms): 62 to 72 s each on 16 vCPUs (AMD EPYC).", "HSE06 band edges of SrMg₂Bi₂, at listed points and over the zone, in our DFT code (5 atoms): 22 s on 16 vCPUs (Intel Xeon).", "HSE06 band edges of SrMg₂Bi₂ over the zone, without and with spin–orbit coupling, each started from r²SCAN, in our DFT code (5 atoms): 219 s on 16 vCPUs (Intel Xeon).", "HSE06 band edges of Al₄C₃, at listed points and over the zone, in our DFT code (7 atoms): 10 s on 16 vCPUs (AMD EPYC)."]}